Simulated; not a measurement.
{"property": "how strain changes a point defect's energies", "host": "silicon", "formula": "Si", "defect": "Bi on a site of Si paired with an interstitial Si", "symbol": "Bi_Si–Si_i", "method": "Plane-wave PAW DFT, in a supercell of 256 sites with one k-point away from Γ, Gaussian smearing of 0.01 eV and no symmetry, at 0 K and without vibrations, dispersion or spin–orbit coupling. Each charge starts from its own lowest site, structure and spin, which a search of many sites, rebonded shapes and random moves had found in r²SCAN and HSE06, without strain and with an older build. Other low shapes or spins were tried again here, and any that came lower was taken. HSE06 relaxed the atoms to 0.005 eV/Å without strain, and to 0.01 at each strain of the series. DD-r²SCAN and r²SCAN each moved the atoms again, without strain. Each method has its own lattice and elastic constants, and its cutoff's middle is 390 eV in HSE06, 450 eV in DD-r²SCAN and 450 eV in r²SCAN. DD-r²SCAN is a dielectric-dependent global hybrid on r²SCAN, whose 8.5% of exact exchange is the inverse of r²SCAN's optical permittivity. G₀W₀ gives only the slope of the host's gap, on r²SCAN's orbitals and lattice and among 6×6×6 k-points, and warned that its gap or screening isn't converged. Each relaxed cell was searched for lower electronic states, with an open shell's net spin held. A strained one starts from the unstrained structure and magnetic order, so another form may come lower under strain. Dipoles come from the stress less the perfect supercell's, averaged over the defect's own symmetry. Charged formation energies have Kumagai and Oba's correction, with r²SCAN's static permittivity and its slope in the strain. Their dipoles take the band edge's own slope, in place of the program's estimated offset.", "known_error": "Against measurements, and as a share of their mean size, HSE06 missed the volumes of 12 dopants in Si, Ge, GaAs and diamond by 20% on average, the pressure shifts of 16 levels in Si, Ge, GaAs and InP by 19%, and the traceless dipoles of 6 defects in Si and diamond by 26%, with every clear sign right. Most of those levels' shifts are largely the band's own. No other host was checked, and so no oxide or nitride.", "definitions": "Strain and stress are positive in tension. The conventional cell's a lies along x and its b in the plane of x and y, and tensors are listed as xx, yy, zz, yz, xz and xy. The elastic dipole is minus the formation energy's slope in the strain, with the atoms' chemical potentials fixed. The relaxation volume is that energy's slope in the pressure, where 1 Å³ is 6.24 meV/GPa. It's the crystal's change of volume at a fixed number of sites. An atom's listed neighbours are only its nearest, and may leave out bonds that are over about a tenth longer. A charged defect's values depend on where its electrons go, and have the Fermi level tied to the valence band's top unless they name the conduction band. Where a strain splits either edge, dipoles and slopes take its mean, while the series takes the highest valence state and the lowest conduction one. Under biaxial strain the crystal is a film on the named plane with a free face, and under uniaxial stress a bar along the named direction with free sides, both by linear elasticity. Slopes are for the printed orientation under each equivalent plane or direction. The series takes at each sign the one that lowers the energy most, as if the defect could turn. Each charge is oriented and turned by itself, so the difference of two charges' printed slopes needn't be a level's.", "notes": ["By the search it can also take the charge +3, at which it wasn't strained."], "host_crystal": {"space_group": "Fd-3m", "a_b_c_Å": {"HSE06": [5.439, 5.439, 5.439], "DD-r²SCAN": [5.438, 5.438, 5.438], "r²SCAN": [5.444, 5.444, 5.444]}, "volume_per_atom_Å3": {"HSE06": 20.11, "DD-r²SCAN": 20.1, "r²SCAN": 20.17}, "bulk_modulus_GPa": {"HSE06": 98, "DD-r²SCAN": 99, "r²SCAN": 97}, "elastic_constants_in_HSE06_GPa": {"C11": 169, "C12": 63, "C44": 81}, "band_gap_eV": {"HSE06": 1.14, "DD-r²SCAN": 1.13, "r²SCAN": 0.77}, "gap_under_pressure_meV_per_GPa": {"HSE06": -17.8, "DD-r²SCAN": -17.0, "r²SCAN": -17.7, "G₀W₀": -15.4}, "dipole_to_add_per_unit_charge_for_the_conduction_band_in_HSE06_eV": [-1.7, -1.7, -1.7, 0.0, 0.0, 0.0]}, "states": [{"charge": 1, "net_spin_μB": 0, "structure_in_HSE06": {"point_group_within_0.04_Å": "m", "in_words": "One Bi has 4 Si at 2.61 to 2.65 Å, and lies on a site of Si, which in the perfect crystal has 4 neighbours at a mean 2.35 Å. One Si lies between the sites, with 3 Si at 2.44 to 2.48 Å, 1 Bi at 2.62 Å and 2 Si at 2.70 Å. One Si lies between the sites, with 4 Si at 2.34 to 2.48 Å. A site of Si, which in the perfect crystal has 4 neighbours at a mean 2.35 Å, is empty, with 1 Bi at 2.41 Å and 3 Si at 2.46 to 2.56 Å from its middle. The host's other largest moves are Si by 0.32 Å and Si by 0.32 Å.", "nearest_atoms_Å": ["Bi 1.01 1.56 1.01", "Si 0.53 -0.96 0.53", "Si -1.19 -0.69 -1.19", "Si -1.77 1.50 -1.77", "Si 1.10 -1.40 -1.84", "Si -1.84 -1.40 1.10", "Si 2.56 3.00 -0.52", "Si -0.52 3.00 2.56", "Si 2.54 0.04 2.54", "Si -0.32 -2.68 2.42", "Si 2.42 -2.68 -0.32"]}, "Bader_charges_and_volumes_in_HSE06": "Bi -0.23 e and 31.7 Å³; Si +0.05 e and 17.1 Å³; Si -0.06 e and 18.4 Å³", "elastic_dipole_eV": {"HSE06": [15.7, 15.8, 15.7, 0.7, 2.7, 0.7], "DD-r²SCAN": [15.9, 15.9, 15.9, 0.9, 3.1, 0.9], "r²SCAN": [15.6, 15.6, 15.6, 0.9, 2.9, 0.9]}, "relaxation_volume_Å3": {"HSE06": 25.7, "DD-r²SCAN": 25.8, "r²SCAN": 25.8}, "relaxation_volume_with_the_Fermi_level_at_the_conduction_band_Å3": {"HSE06": 22.9, "DD-r²SCAN": 23.1, "r²SCAN": 23.0}, "slopes_of_the_formation_energy": {"meV_per_%_of_biaxial_strain": {"(0 0 1), (1 0 0)": {"HSE06": -198, "DD-r²SCAN": -202, "r²SCAN": -197}, "(0 1 0)": {"HSE06": -197, "DD-r²SCAN": -202, "r²SCAN": -199}}, "meV_per_%_of_strain_under_uniaxial_stress": {"[1 1 0], [0 1 1]": {"HSE06": -100, "DD-r²SCAN": -104, "r²SCAN": -102}, "[1 -1 0], [0 1 -1]": {"HSE06": -85, "DD-r²SCAN": -85, "r²SCAN": -83}, "[1 0 -1]": {"HSE06": -64, "DD-r²SCAN": -62, "r²SCAN": -62}, "[1 0 1]": {"HSE06": -120, "DD-r²SCAN": -127, "r²SCAN": -124}}}}, {"charge": 0, "net_spin_μB": 1, "structure_in_HSE06": {"point_group_within_0.04_Å": "m", "in_words": "One Bi lies between the sites, with 2 Si at 2.52 to 2.54 Å. One Si lies between the sites, with 3 Si at 2.29 to 2.33 Å and 1 Bi at 2.52 Å. One Si lies between the sites, with 4 Si at 2.29 to 2.44 Å. A site of Si, which in the perfect crystal has 4 neighbours at a mean 2.35 Å, is empty, with 2 Si at 2.64 Å and 1 Si at 2.87 Å from its middle. A site of Si, which in the perfect crystal has 4 neighbours at a mean 2.35 Å, is empty, with 3 Si at 2.26 to 2.38 Å from its middle. The host's other largest moves are Si by 1.00 Å, Si by 0.52 Å, Si by 0.34 Å and Si by 0.31 Å. The largest moments, in μB, are 0.36 on Bi.", "nearest_atoms_Å": ["Si 1.41 1.41 -1.00", "Si -0.32 -0.32 1.71", "Bi -0.74 -0.74 -0.74", "Si 1.30 1.30 1.29", "Si 0.64 -2.31 2.31", "Si -2.31 0.64 2.31", "Si 2.00 -0.70 -2.07", "Si -0.70 2.00 -2.07", "Si 3.13 3.13 -0.97", "Si -2.53 -2.53 -0.92"]}, "elastic_dipole_eV": {"HSE06": [9.7, 9.7, 28.8, -4.2, -4.2, 0.1], "DD-r²SCAN": [10.2, 10.2, 30.0, -4.1, -4.1, 0.1], "r²SCAN": [10.0, 10.0, 29.4, -3.9, -3.9, 0.1]}, "relaxation_volume_Å3": {"HSE06": 26.2, "DD-r²SCAN": 27.2, "r²SCAN": 27.2}, "slopes_of_the_formation_energy": {"meV_per_%_of_biaxial_strain": {"(0 0 1)": {"HSE06": 20, "DD-r²SCAN": 17, "r²SCAN": 16}, "(0 1 0), (1 0 0)": {"HSE06": -313, "DD-r²SCAN": -327, "r²SCAN": -321}}, "meV_per_%_of_strain_under_uniaxial_stress": {"[1 1 0]": {"HSE06": 9, "DD-r²SCAN": 7, "r²SCAN": 6}, "[1 -1 0]": {"HSE06": 10, "DD-r²SCAN": 9, "r²SCAN": 9}, "[1 0 -1], [0 1 -1]": {"HSE06": -191, "DD-r²SCAN": -197, "r²SCAN": -192}, "[0 1 1], [1 0 1]": {"HSE06": -102, "DD-r²SCAN": -110, "r²SCAN": -108}}}}, {"charge": -1, "net_spin_μB": 0, "structure_in_HSE06": {"point_group_within_0.04_Å": "m", "in_words": "One Bi lies between the sites, with 2 Si at 2.51 to 2.54 Å and 2 Si at 2.98 Å. One Si lies between the sites, with 3 Si at 2.28 to 2.34 Å and 1 Bi at 2.51 Å. One Si lies between the sites, with 4 Si at 2.28 to 2.44 Å. A site of Si, which in the perfect crystal has 4 neighbours at a mean 2.35 Å, is empty, with 2 Si at 2.65 Å and 1 Si at 2.85 Å from its middle. A site of Si, which in the perfect crystal has 4 neighbours at a mean 2.35 Å, is empty, with 3 Si at 2.27 to 2.33 Å from its middle. The host's other largest moves are Si by 1.01 Å, Si by 0.50 Å, Si by 0.32 Å and Si by 0.32 Å.", "nearest_atoms_Å": ["Si 1.43 1.43 -0.98", "Si -0.33 -0.34 1.71", "Bi -0.73 -0.73 -0.74", "Si 1.29 1.29 1.29", "Si 0.63 -2.31 2.32", "Si -2.31 0.63 2.32", "Si 1.95 -0.71 -2.04", "Si -0.71 1.95 -2.04", "Si 3.13 3.13 -0.98", "Si -2.52 -2.52 -0.93"]}, "elastic_dipole_eV": {"HSE06": [7.0, 7.0, 30.2, -3.5, -3.5, 0.2], "DD-r²SCAN": [7.4, 7.4, 31.6, -3.4, -3.4, 0.2], "r²SCAN": [7.2, 7.2, 30.9, -3.3, -3.3, 0.2]}, "relaxation_volume_Å3": {"HSE06": 24.1, "DD-r²SCAN": 25.1, "r²SCAN": 25.1}, "relaxation_volume_with_the_Fermi_level_at_the_conduction_band_Å3": {"HSE06": 26.9, "DD-r²SCAN": 27.8, "r²SCAN": 27.9}, "slopes_of_the_formation_energy": {"meV_per_%_of_biaxial_strain": {"(0 0 1)": {"HSE06": 85, "DD-r²SCAN": 83, "r²SCAN": 82}, "(0 1 0), (1 0 0)": {"HSE06": -320, "DD-r²SCAN": -336, "r²SCAN": -329}}, "meV_per_%_of_strain_under_uniaxial_stress": {"[1 1 0]": {"HSE06": 37, "DD-r²SCAN": 37, "r²SCAN": 36}, "[1 -1 0]": {"HSE06": 42, "DD-r²SCAN": 41, "r²SCAN": 41}, "[1 0 -1], [0 1 -1]": {"HSE06": -187, "DD-r²SCAN": -193, "r²SCAN": -189}, "[0 1 1], [1 0 1]": {"HSE06": -112, "DD-r²SCAN": -121, "r²SCAN": -119}}}}], "levels": [{"transition": "(+1/0)", "above_the_valence_band_eV": {"HSE06": 0.61, "DD-r²SCAN": 0.59, "r²SCAN": 0.43}, "growth_of_its_distance_from_the_valence_band_meV_per_GPa": {"HSE06": 3, "DD-r²SCAN": 8, "r²SCAN": 9}, "growth_of_its_distance_from_the_conduction_band_meV_per_GPa": {"HSE06": -21, "DD-r²SCAN": -25, "r²SCAN": -26}}, {"transition": "(0/-1)", "above_the_valence_band_eV": {"HSE06": 0.88, "DD-r²SCAN": 0.85, "r²SCAN": 0.61}, "growth_of_its_distance_from_the_valence_band_meV_per_GPa": {"HSE06": -13, "DD-r²SCAN": -13, "r²SCAN": -14}, "growth_of_its_distance_from_the_conduction_band_meV_per_GPa": {"HSE06": -4, "DD-r²SCAN": -4, "r²SCAN": -4}}], "agreement_of_the_methods": "Each of the defect's volumes and slopes has 3 methods. Of the 27 that aren't close to zero, they agree on every sign, and their range is a median 4% of the largest size. They agree on the order of the charges' volumes.", "series_in_HSE06": {"hydrostatic_pressure": {"volume_change_%": [-1.5, 0.0, 1.5], "pressure_GPa": [1.52, 0.0, -1.42], "band_gap_eV": [1.109, 1.136, 1.162], "charge_+1": {"change_in_formation_energy_meV": [238, 0, -234], "the_same_at_the_conduction_band_meV": [211, 0, -208], "mean_distance_from_Bi_to_its_4_nearest_Si_Å": [2.612, 2.621, 2.63], "mean_distance_from_Si_to_its_5_nearest_Si_Å": [2.546, 2.557, 2.569], "mean_distance_from_Si_to_its_4_nearest_Si_Å": [2.431, 2.438, 2.446]}, "charge_0": {"change_in_formation_energy_meV": [242, 0, -239], "mean_distance_from_Bi_to_its_2_nearest_Si_Å": [2.528, 2.534, 2.54], "mean_distance_from_Si_to_its_3_nearest_Si_Å": [2.295, 2.304, 2.312], "mean_distance_from_Si_to_its_4_nearest_Si_Å": [2.388, 2.401, 2.414]}, "charge_-1": {"change_in_formation_energy_meV": [221, 0, -219], "mean_distance_from_Bi_to_its_2_nearest_Si_Å": [2.523, 2.528, 2.534], "mean_distance_from_Si_to_its_3_nearest_Si_Å": [2.292, 2.301, 2.309], "mean_distance_from_Si_to_its_4_nearest_Si_Å": [2.379, 2.392, 2.404]}, "(+1/0)_above_the_valence_band_eV": [0.618, 0.614, 0.609], "(0/-1)_above_the_valence_band_eV": [0.861, 0.881, 0.901]}, "biaxial_strain_on_(0 0 1)_unless_another_is_named": {"strain_%": [-2.0, -1.0, 0.0, 1.0, 2.0], "stress_GPa": [-3.92, -1.9, 0.0, 1.8, 3.49], "volume_change_per_unit_strain": 1.26, "band_gap_eV": [0.89, 1.015, 1.136, 0.965, 0.799], "rise_of_the_valence_top_beyond_its_mean_slope_meV": [97, 46, 0, 86, 169], "what_spin–orbit_coupling_would_add_to_that_rise_meV": [0, 0, 0, -14, -16], "charge_+1": {"plane": ["(0 1 0)", "(0 1 0)", null, "(0 0 1)", "(0 0 1)"], "change_in_formation_energy_meV": [468, 237, 0, -116, -242], "the_same_at_the_conduction_band_meV": [222, 116, 0, -287, -580], "mean_distance_from_Bi_to_its_4_nearest_Si_Å": [2.615, 2.617, 2.621, 2.63, 2.64], "mean_distance_from_Si_to_its_5_nearest_Si_Å": [2.539, 2.547, 2.557, 2.567, 2.576], "mean_distance_from_Si_to_its_4_nearest_Si_Å": [2.422, 2.431, 2.438, 2.444, 2.447]}, "charge_0": {"plane": ["(0 0 1)", "(0 0 1)", null, "(0 1 0)", "(0 1 0)"], "change_in_formation_energy_meV": [-56, -24, 0, -318, -644], "mean_distance_from_Bi_to_its_2_nearest_Si_Å": [2.523, 2.528, 2.534, 2.539, 2.545], "mean_distance_from_Si_to_its_3_nearest_Si_Å": [2.285, 2.294, 2.304, 2.31, 2.316], "mean_distance_from_Si_to_its_4_nearest_Si_Å": [2.376, 2.389, 2.401, 2.411, 2.422]}, "charge_-1": {"plane": ["(0 0 1)", "(0 0 1)", null, "(0 1 0)", "(0 1 0)"], "change_in_formation_energy_meV": [-282, -135, 0, -415, -842], "mean_distance_from_Bi_to_its_2_nearest_Si_Å": [2.518, 2.523, 2.528, 2.534, 2.54], "mean_distance_from_Si_to_its_3_nearest_Si_Å": [2.283, 2.292, 2.301, 2.307, 2.314], "mean_distance_from_Si_to_its_4_nearest_Si_Å": [2.368, 2.38, 2.392, 2.402, 2.413]}, "(+1/0)_above_the_valence_band_eV": [0.09, 0.353, 0.614, 0.413, 0.213], "(0/-1)_above_the_valence_band_eV": [0.656, 0.771, 0.881, 0.784, 0.684]}, "uniaxial_stress_along_[1 1 0]_unless_another_is_named": {"strain_%": [-1.0, 0.0, 1.0], "stress_GPa": [-1.76, 0.0, 1.7], "volume_change_per_unit_strain": 0.59, "band_gap_eV": [1.027, 1.136, 1.048], "rise_of_the_valence_top_beyond_its_mean_slope_meV": [74, 0, 40], "what_spin–orbit_coupling_would_add_to_that_rise_meV": [-13, 0, -5], "charge_+1": {"direction": ["[1 0 -1]", null, "[1 0 1]"], "change_in_formation_energy_meV": [132, 0, -84], "the_same_at_the_conduction_band_meV": [23, 0, -172], "mean_distance_from_Bi_to_its_4_nearest_Si_Å": [2.616, 2.621, 2.62], "mean_distance_from_Si_to_its_5_nearest_Si_Å": [2.549, 2.557, 2.559], "mean_distance_from_Si_to_its_4_nearest_Si_Å": [2.432, 2.438, 2.44]}, "charge_0": {"direction": ["[1 -1 0]", null, "[1 0 -1]"], "change_in_formation_energy_meV": [-14, 0, -196], "mean_distance_from_Bi_to_its_2_nearest_Si_Å": [2.532, 2.534, 2.536], "mean_distance_from_Si_to_its_3_nearest_Si_Å": [2.297, 2.304, 2.307], "mean_distance_from_Si_to_its_4_nearest_Si_Å": [2.396, 2.401, 2.405]}, "charge_-1": {"direction": ["[1 -1 0]", null, "[1 0 -1]"], "change_in_formation_energy_meV": [-120, 0, -233], "mean_distance_from_Bi_to_its_2_nearest_Si_Å": [2.526, 2.528, 2.53], "mean_distance_from_Si_to_its_3_nearest_Si_Å": [2.295, 2.301, 2.304], "mean_distance_from_Si_to_its_4_nearest_Si_Å": [2.387, 2.392, 2.396]}, "(+1/0)_above_the_valence_band_eV": [0.467, 0.614, 0.502], "(0/-1)_above_the_valence_band_eV": [0.775, 0.881, 0.845]}}, "run_times": ["r²SCAN relaxation and search for lower states of the perfect supercell, in the DFT code (256 atoms): 158 s on 16 vCPUs (AMD EPYC).", "r²SCAN relaxation, in the DFT code, 4 runs (257 atoms): 179 to 969 s each on 8 vCPUs (AMD EPYC 9755, Intel Xeon).", "HSE06 relaxation and search for lower states of the perfect supercell, in the DFT code (256 atoms): 30 s on one H200.", "HSE06 relaxation and search for lower states, in the DFT code, 3 runs (257 atoms): 39 to 40 s each on one H100.", "HSE06 relaxations and searches for lower states under strain of the perfect supercell, in the DFT code, 3 runs (256 atoms): 59 to 105 s each on one H100.", "HSE06 relaxations and searches for lower states under strain of the perfect supercell, in the DFT code, 3 runs (256 atoms): 56 to 65 s each on one H200.", "HSE06 relaxations and searches for lower states under strain, in the DFT code, 3 runs (257 atoms): 256 to 259 s each on one H100.", "DD-r²SCAN relaxation and search for lower states of the perfect supercell, in the DFT code (256 atoms): 47 s on one H200.", "DD-r²SCAN relaxation and search for lower states, in the DFT code, 3 runs (257 atoms): 53 s each on one H100.", "r²SCAN relaxation and search for lower states, in the DFT code, 3 runs (257 atoms): 245 to 365 s each on 16 vCPUs (AMD EPYC 9755, Intel Xeon 6975P-C)."]}